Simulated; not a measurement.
{"material": "amorphous Ge₁₈S₅₇.₄Se₂₄.₆", "family": "chalcogenide glasses", "design": {"Ge": 18, "As": 0, "Sb": 0, "Si": 0, "Ga": 0, "chalcogens": {"S": 70, "Se": 30}}, "nominal_atomic_percent": {"Ge": 18, "S": 57.4, "Se": 24.6}, "method": "One small cell of this glass, which a learned potential quenched from the melt. r²SCAN-D3 in the DFT code relaxed the atoms without spin, in a cell whose volume the potential had set, and HSE06 was run on the result. A gap lies between a cell's highest filled and lowest empty levels at Γ. The gap without tail states leaves about four orbitals per hundred atoms out of each band. The formation energy is from the elements' crystals, with no correction. The quench is many orders of magnitude faster than any real melt's, and the glass has no hydrogen or pores, so a deposited film may be denser or lighter. This composition may crystallise or unmix when it is really melted. In tests r²SCAN-D3 lowered the potential's resting cells by 20 to 75 meV/atom, so the potential's structures are approximate.", "check_against_measurements": "None of these values has been checked against measurements.", "atoms_in_the_cell": {"Ge": 15, "S": 47, "Se": 20}, "shows_crystalline_order": false, "formation_energy_ev_per_atom": -0.1, "r2scan_gap_ev": 1.872, "r2scan_gap_without_tail_states_ev": 2.24, "hse06_gap_ev": 2.58, "hse06_gap_without_tail_states_ev": 2.962, "relaxation": {"converged": true, "steps": 24, "energy_change_ev": -3.016, "largest_force_left_ev_per_angstrom": 0.048}, "structure_from_the_learned_potential": {"cubic_cell_side_angstrom": 13.547, "positions_angstrom": {"Ge": [[4.291, 11.57, 8.725], [9.403, 12.487, 3.5], [4.459, 8.106, 2.038], [11.145, 0.596, 7.312], [6.581, 5.8, 4.263], [12.209, 12.578, 11.987], [3.606, 6.681, 5.053], [13.016, 6.228, 0.252], [9.703, 7.93, 6.252], [0.088, 8.609, 12.13], [0.912, 2.799, 7.528], [3.654, 12.673, 5.742], [3.584, 8.74, 12.803], [10.313, 10.905, 6.316], [9.935, 12.54, 0.307]], "S": [[1.945, 9.76, 11.667], [9.973, 8.007, 12.5], [0.26, 0.61, 12.105], [5.618, 6.781, 6.012], [13.175, 8.403, 0.766], [2.224, 10.867, 8.281], [4.417, 1.894, 12.623], [13.488, 3.64, 5.648], [4.925, 11.767, 4.122], [0.072, 4.067, 9.177], [0.785, 0.656, 8.285], [8.513, 10.606, 2.599], [10.972, 1.768, 9.224], [3.138, 6.998, 0.584], [5.035, 8.069, 11.201], [10.653, 1.848, 5.49], [1.789, 3.758, 13.39], [11.866, 11.409, 0.319], [7.404, 4.2, 13.512], [8.469, 9.732, 5.756], [6.046, 0.977, 13.412], [4.613, 9.99, 0.811], [6.443, 7.219, 12.395], [4.032, 3.687, 9.051], [9.775, 6.952, 0.668], [11.285, 11.888, 4.566], [13.16, 13.213, 6.937], [12.042, 9.523, 10.784], [1.384, 13.401, 0.082], [10.045, 6.728, 4.389], [8.776, 7.724, 9.41], [12.521, 2.122, 4.691], [8.806, 6.513, 7.739], [2.935, 5.199, 9.816], [12.78, 11.337, 10.192], [10.15, 13.474, 11.839], [2.324, 10.907, 6.229], [9.769, 12.457, 7.818], [4.406, 11.99, 10.904], [3.345, 8.588, 3.905], [9.887, 0.476, 1.961], [4.811, 13.37, 7.513], [1.305, 13.019, 3.462], [5.418, 3.91, 3.898], [7.362, 10.798, 9.339], [10.964, 5.299, 0.483], [0.18, 6.424, 11.683]], "Se": [[9.92, 6.492, 10.849], [6.334, 5.078, 11.794], [7.88, 13.521, 5.013], [3.669, 3.085, 0.819], [2.393, 0.909, 4.806], [3.238, 3.027, 7.057], [8.004, 11.197, 0.528], [8.76, 4.97, 4.774], [11.474, 3.843, 8.644], [0.527, 0.822, 1.904], [6.549, 11.505, 11.276], [5.771, 9.816, 8.189], [3.421, 4.778, 3.587], [6.048, 0.006, 3.528], [0.779, 4.723, 1.543], [11.596, 9.073, 7.091], [3.32, 7.003, 8.555], [7.793, 2.181, 12.701], [1.898, 6.669, 6.7], [6.643, 7.19, 2.346]]}}, "structure_relaxed_by_dft": {"cubic_cell_side_angstrom": 13.547, "positions_angstrom": {"Ge": [[4.414, 11.87, 8.615], [9.366, 12.224, 3.614], [4.41, 8.0, 2.183], [11.238, 0.255, 7.392], [6.441, 5.644, 4.27], [12.249, 12.821, 12.004], [3.504, 6.724, 5.218], [13.019, 6.396, 0.125], [9.653, 7.651, 6.25], [0.345, 8.775, 12.112], [0.956, 2.843, 7.363], [3.665, 12.464, 5.428], [3.775, 8.551, 12.89], [10.306, 10.592, 6.397], [10.094, 12.303, 0.351]], "S": [[2.304, 9.796, 11.787], [10.278, 8.357, 12.07], [0.06, 1.068, 12.183], [5.534, 6.571, 6.106], [13.294, 8.532, 0.72], [2.325, 11.15, 8.262], [4.423, 2.215, 12.316], [13.316, 3.615, 5.593], [4.953, 11.535, 3.849], [0.097, 3.958, 9.143], [0.846, 0.724, 8.138], [8.638, 10.307, 2.676], [11.144, 1.383, 9.34], [3.112, 6.925, 0.702], [5.164, 7.761, 11.316], [10.539, 1.724, 5.771], [1.527, 3.824, 12.81], [12.187, 11.528, 0.261], [6.859, 4.229, 0.786], [8.412, 9.496, 5.954], [5.184, 1.198, 0.356], [4.805, 9.787, 0.89], [6.846, 7.191, 12.384], [4.036, 3.706, 8.906], [9.742, 7.415, 0.324], [11.258, 11.6, 4.66], [13.304, 13.135, 6.832], [12.598, 9.794, 10.553], [1.435, 0.225, 13.414], [9.899, 6.527, 4.307], [8.258, 7.239, 9.307], [12.253, 2.078, 4.732], [8.73, 6.142, 7.668], [2.904, 5.183, 9.733], [13.289, 11.705, 10.361], [10.049, 13.34, 11.939], [2.613, 10.651, 6.28], [9.81, 12.149, 7.911], [4.705, 13.051, 10.478], [3.187, 8.542, 3.939], [9.942, 0.164, 2.084], [4.83, 13.412, 7.063], [0.971, 13.069, 3.352], [5.179, 3.838, 3.881], [7.21, 10.87, 10.14], [10.877, 5.721, 0.381], [0.229, 6.616, 11.562]], "Se": [[10.256, 6.967, 10.439], [7.218, 5.059, 12.198], [7.8, 13.206, 5.094], [3.725, 4.142, 13.12], [2.437, 0.745, 4.564], [3.216, 3.408, 6.858], [8.25, 10.864, 0.568], [8.628, 4.758, 4.642], [11.531, 3.477, 8.759], [0.39, 0.868, 1.804], [5.793, 11.515, 11.668], [5.864, 9.982, 8.622], [3.294, 4.943, 3.568], [6.152, 13.33, 3.433], [0.428, 4.398, 1.059], [11.628, 8.723, 7.009], [3.281, 7.132, 8.77], [7.245, 2.121, 0.559], [1.865, 7.125, 6.894], [6.611, 7.232, 2.543]]}}, "run_times": ["a learned potential's quench at 0.5 K/ps in LAMMPS, 4 melts to a run, 4 runs (399 to 401 atoms): 3,868 to 3,959 s each on 4 vCPUs (Intel Xeon).", "a learned potential's quench of 6 small cells in LAMMPS (80 atoms): 218 s on 4 vCPUs (AMD EPYC).", "r²SCAN-D3 relaxation, 6 runs (80 to 82 atoms): 127 to 462 s each on 16 vCPUs (AMD EPYC, Intel Xeon).", "r²SCAN-D3 single point, 6 runs (80 to 82 atoms): 7 to 13 s each on 16 vCPUs (AMD EPYC, Intel Xeon).", "HSE06 single point, 6 runs (80 to 82 atoms): 20 to 31 s each on 16 vCPUs (AMD EPYC)."]}